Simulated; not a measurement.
{"material": "amorphous Ge₂₀Sb₁₁Te₃₅.₉Se₃₃.₁", "family": "chalcogenide glasses", "design": {"Ge": 20, "As": 0, "Sb": 11, "Si": 0, "Ga": 0, "chalcogens": {"Te": 52, "Se": 48}}, "nominal_atomic_percent": {"Ge": 20, "Sb": 11, "Te": 35.88, "Se": 33.12}, "method": "One small cell of this glass, which a learned potential quenched from the melt. r²SCAN-D3 in the DFT code relaxed the atoms without spin, in a cell whose volume the potential had set, and HSE06 was run on the result. A gap lies between a cell's highest filled and lowest empty levels at Γ. The gap without tail states leaves about four orbitals per hundred atoms out of each band. The formation energy is from the elements' crystals, with no correction. The quench is many orders of magnitude faster than any real melt's, and the glass has no hydrogen or pores, so a deposited film may be denser or lighter. This composition may crystallise or unmix when it is really melted. In tests r²SCAN-D3 lowered the potential's resting cells by 20 to 75 meV/atom, so the potential's structures are approximate.", "check_against_measurements": "None of these values has been checked against measurements.", "atoms_in_the_cell": {"Ge": 16, "Sb": 8, "Se": 26, "Te": 28}, "shows_crystalline_order": false, "formation_energy_ev_per_atom": -0.076, "r2scan_gap_ev": 0.888, "r2scan_gap_without_tail_states_ev": 1.277, "hse06_gap_ev": 1.258, "hse06_gap_without_tail_states_ev": 1.683, "relaxation": {"converged": true, "steps": 16, "energy_change_ev": -2.188, "largest_force_left_ev_per_angstrom": 0.05}, "structure_from_the_learned_potential": {"cubic_cell_side_angstrom": 13.764, "positions_angstrom": {"Ge": [[6.331, 11.349, 4.555], [11.556, 4.9, 12.569], [8.417, 10.128, 7.759], [3.363, 8.199, 3.232], [6.82, 2.951, 12.426], [11.943, 11.001, 8.55], [12.837, 13.733, 7.087], [1.957, 4.905, 2.88], [12.997, 11.502, 2.359], [2.683, 11.122, 3.91], [4.596, 2.028, 11.847], [2.262, 6.718, 8.776], [6.551, 8.903, 4.956], [4.613, 2.393, 1.392], [3.904, 9.881, 9.934], [8.641, 4.979, 10.591]], "Sb": [[4.982, 4.564, 9.296], [9.288, 2.045, 6.269], [7.293, 13.002, 9.769], [10.298, 5.582, 7.093], [0.965, 4.45, 11.073], [12.342, 8.253, 2.205], [0.949, 2.191, 5.011], [4.129, 13.168, 12.376]], "Se": [[6.865, 5.347, 12.149], [11.465, 12.877, 1.097], [11.019, 3.274, 7.96], [0.187, 9.849, 0.953], [2.422, 9.036, 8.264], [6.969, 2.568, 1.03], [10.466, 6.382, 11.065], [8.312, 10.623, 10.084], [3.36, 3.379, 13.379], [7.072, 1.28, 4.448], [5.209, 7.08, 4.162], [13.256, 12.41, 12.071], [2.409, 6.824, 1.549], [13.672, 11.511, 6.963], [6.514, 8.737, 7.337], [8.064, 5.799, 8.449], [3.432, 6.168, 10.819], [7.184, 2.279, 8.013], [11.801, 10.179, 3.889], [0.061, 5.904, 9.079], [4.024, 10.216, 2.144], [3.595, 2.4, 9.745], [10.617, 9.25, 7.483], [1.78, 9.08, 4.752], [4.214, 12.218, 5.345], [1.013, 12.752, 3.372]], "Te": [[12.371, 2.748, 11.37], [8.158, 12.241, 6.261], [13.707, 6.288, 13.001], [0.996, 1.573, 7.76], [2.769, 9.814, 12.287], [8.983, 8.177, 4.309], [12.0, 4.531, 2.791], [5.443, 1.579, 6.319], [10.252, 8.91, 0.392], [3.869, 13.68, 1.43], [10.064, 4.219, 0.819], [4.108, 3.617, 3.62], [7.282, 11.902, 2.157], [4.546, 12.32, 9.18], [13.122, 10.211, 10.767], [0.391, 3.254, 1.539], [5.297, 8.991, 13.154], [3.426, 5.219, 7.003], [6.02, 8.406, 10.501], [8.12, 7.846, 1.713], [0.525, 5.057, 5.145], [6.996, 13.006, 12.579], [10.902, 13.418, 8.821], [8.973, 2.41, 11.023], [9.533, 13.426, 2.745], [8.93, 4.475, 4.882], [1.255, 0.141, 11.01], [12.064, 1.015, 4.793]]}}, "structure_relaxed_by_dft": {"cubic_cell_side_angstrom": 13.764, "positions_angstrom": {"Ge": [[6.336, 11.298, 4.422], [11.892, 4.546, 12.374], [8.19, 10.091, 7.668], [3.303, 8.096, 3.168], [6.872, 3.349, 12.528], [11.568, 10.978, 8.608], [12.704, 13.714, 7.127], [1.872, 4.724, 3.014], [12.886, 11.478, 2.466], [2.602, 11.041, 3.878], [4.622, 2.419, 11.902], [2.737, 6.896, 8.819], [6.497, 8.839, 4.834], [4.581, 2.583, 1.385], [3.905, 10.184, 10.059], [8.927, 5.117, 10.651]], "Sb": [[5.577, 4.598, 9.259], [8.972, 2.052, 6.244], [7.212, 12.992, 9.671], [10.174, 5.523, 7.044], [1.309, 4.541, 11.074], [12.189, 8.317, 1.879], [0.896, 2.148, 5.089], [4.422, 13.516, 12.355]], "Se": [[7.366, 5.703, 12.379], [11.374, 12.898, 1.219], [10.67, 3.199, 7.998], [0.081, 10.044, 0.846], [2.443, 9.229, 8.443], [6.939, 2.865, 1.114], [10.987, 6.171, 10.872], [8.006, 10.547, 10.024], [3.45, 3.833, 13.457], [6.547, 1.37, 4.486], [5.334, 7.066, 3.779], [12.942, 12.473, 11.763], [2.148, 6.691, 1.671], [13.38, 11.427, 7.121], [6.402, 8.594, 7.227], [8.113, 6.117, 8.653], [3.808, 6.571, 10.933], [6.923, 2.349, 8.144], [11.719, 10.017, 3.856], [0.604, 5.879, 8.931], [3.807, 10.123, 2.023], [3.729, 2.743, 9.699], [10.388, 9.152, 7.586], [1.845, 8.977, 4.817], [4.213, 12.218, 5.144], [0.909, 12.676, 3.598]], "Te": [[13.012, 2.62, 11.043], [8.063, 12.225, 6.169], [0.022, 6.086, 13.131], [0.929, 1.379, 7.89], [2.882, 10.569, 12.424], [8.955, 8.073, 4.421], [11.835, 4.306, 2.578], [5.148, 1.335, 6.581], [9.923, 8.822, 0.289], [3.695, 0.15, 1.249], [10.39, 3.405, 0.437], [4.057, 3.506, 3.748], [7.215, 11.835, 1.99], [4.554, 12.415, 8.856], [12.158, 10.182, 11.02], [0.361, 2.891, 1.883], [5.656, 9.05, 13.307], [4.309, 5.756, 7.062], [5.819, 8.405, 10.715], [8.86, 6.911, 1.934], [0.64, 5.006, 5.289], [7.31, 13.315, 12.499], [10.601, 13.415, 8.68], [8.926, 2.526, 11.128], [9.33, 13.53, 2.581], [8.51, 4.503, 5.02], [1.518, 12.582, 10.78], [11.989, 1.075, 4.876]]}}, "run_times": ["a learned potential's quench at 0.5 K/ps in LAMMPS, 4 melts to a run, 4 runs (399 to 401 atoms): 4,671 to 7,175 s each on 4 vCPUs (AMD EPYC, Intel Xeon).", "a learned potential's quench of 6 small cells in LAMMPS (78 atoms): 210 s on 4 vCPUs (AMD EPYC).", "r²SCAN-D3 relaxation, 6 runs (78 to 82 atoms): 235 to 442 s each on 16 vCPUs (Intel Xeon).", "r²SCAN-D3 single point, 6 runs (78 to 82 atoms): 13 to 33 s each on 16 vCPUs (Intel Xeon).", "HSE06 single point, 6 runs (78 to 82 atoms): 53 to 115 s each on 16 vCPUs (Intel Xeon)."]}